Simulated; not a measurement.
{"formula": "Nb5FeRu10B4", "space_group": "P4/m", "property": "magnetic ground state among collinear orders", "method": {"name": "r²SCAN", "program": "dft", "known_error": "On metals of V to Ni other than oxides and halides in our tests, it told rightly whether a magnet has a net moment or is an antiferromagnet in 82 of 96, made strong magnets' net moments 14% too large on average, and gave moments to 13 of 22 that have no magnetic order. Its competing phases and elements may have used any of our builds. Put on one zero, their energies agreed within 0.13 meV per atom in nine of ten, but about one magnetic run in fifty ended in another state."}, "notes": ["The moments are spins alone, and a site's is that within a sphere whose radius is about 0.4 of its atom's shortest bond.", "A label such as Ru3 counts that element's sites, in the structure's order.", "Plain r²SCAN's moments in the antiferromagnetic metals that we tested were about right where the measured ones are large, but 1 to 2 μB too high where those are about 2 μB or less. Plain r²SCAN also gives moments, small or large, to many metals that have no magnetic order."], "caution": "Some of these results are doubtful; see the notes after them.", "structure": {"cell": {"a": 9.312, "c": 2.997}, "sites": [["Nb", "1a", 0, 0, 0], ["Nb", "4j", 0.1791, 0.3258, 0], ["Fe", "1c", 0.5, 0.5, 0], ["Ru", "2f", 0, 0.5, 0.5], ["Ru", "4k", 0.0726, 0.7808, 0.5], ["Ru", "4k", 0.2862, 0.5693, 0.5], ["B", "4j", 0.1288, 0.6175, 0]], "relaxed_in": "r²SCAN", "starting_structure": "a guess, made by putting other elements into another crystal's structure, and relaxing or resizing it with learned potentials"}, "values": {"magnetic_order": "antiferromagnetic", "kind_of_order_is_decided_in_this_method": true, "net_moment_μB_per_formula_unit": 0.0, "site_moments_μB": {"Fe": [3.32, -3.32], "Ru3": [0.19, -0.19]}, "list_of_orders": [{"order": "the ground state's order (spins opposed in none of the Fe–Fe pairs at 3.00 Å and all at 9.31 Å)", "energy_meV_per_magnetic_atom": -12.6}, {"order": "spins opposed in none of the Fe–Fe pairs at 3.00 Å and half at 9.31 Å", "energy_meV_per_magnetic_atom": -8.9}, {"order": "parallel spins", "energy_meV_per_magnetic_atom": 0}, {"order": "spins opposed in all of the Fe–Fe pairs at 3.00 Å and half at 9.31 Å", "energy_meV_per_magnetic_atom": 65}]}, "ground_state": {"method": "r²SCAN", "program": "dft", "energy_above_hull_meV_per_atom": 0}, "notes_on_the_results": {"notes": ["By their coarse meshes of k-points, the list's energies can be several meV off.", "Spins are parallel out to 8.99 Å, and opposed in all of the Fe–Fe pairs at 9.31 Å and in all at 9.78 Å. The spins form alternating (110) layers, 6.6 Å apart.", "This is the lowest state found from eight collinear starts. The list's distances and energies, per Fe, are from rougher runs with fewer k-points, on the structure relaxed from parallel spins. With the full k-points, and relaxed only where that promised a gain, this state lies 10.7 meV per Fe below parallel spins. Relaxing this order promised next to no gain, so its structure is the one to which the parallel start relaxed. The list leaves out further states, from +65 up."]}}